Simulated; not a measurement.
{"property": "cleavage", "host": "SrF2", "host_structure": "fluorite-type", "plane": "(1 1 0)", "series": ["The cleavage of fluorite-type SrF2", "The cleavage of fluorite-type crystals on (1 1 0)"], "definition": "The work of separation is the energy to part the crystal at a cut, per unit area, and so is the sum of the two new faces' energies. The rigid one moves the two sides apart with no atom relaxed, and the traction is its slope with the opening. The cut is the one with the lowest relaxed work that was found in the plane's own cell, and the lowest work also counts any wider cell that was searched. Griffith's toughness is the stress intensity at which a sharp mode-I crack on this plane releases the lowest work, by anisotropic elasticity in plane strain. It is given as a range over the directions of the crack's front. It leaves out lattice trapping and plastic flow, so a ductile metal's real toughness is far higher. The z axis is the plane's normal, so a slab's upper face is (1 1 0).", "method": "r²SCAN in VASP 6.6.1 (a patched build), on 24 atoms that are 16.4 Å thick, in a cell of 4.09 × 5.79 Å, with about 12.5 Å of vacuum once they're apart. The learned potential PET-MAD ranked 3 cuts of the plane's own cell, and searched the lowest for other forms, in 36 relaxations from shakes and bursts of heat. It searched 3 doubled cells and the 2×2 one likewise, for reconstructions and stepped cuts, in 3922 more. r²SCAN then relaxed the starts that are listed, and every value and structure here is DFT's. No atom was added or removed, and a reconstruction of a longer period would be missed. Proposed forms in which a layer peels off were left out, since in a metastable crystal they begin another phase. So were clean faces on which the search's heat or hard shakes had put an atom on another element's site, or sunk one metal below another, which takes diffusion. The slab's middle, with 6 of its atoms, was held as in the crystal. The rest was relaxed on 8 k-points, and the energy is on 20 k-points, with Gaussian smearing of 0.07 eV and, where its faces differ, a dipole correction. A relaxation had that only if the slab has a gap and its two vacuum levels differ by over 1 eV. The closed cell has the same points in the plane, and its cut was opened by lengthening its third vector. All values are from plane waves to 600 eV and the PAW datasets Sr_sv_GW and F_GW_new. Stresses were corrected for the basis's Pulay stress. Moments, parallel on each face, were tried on the atoms that lose bonds, in the rigid cut and in any low slab with a gap under 0.6 eV. A magnetic state is given if it's over 4 meV lower, so where moments are just setting in, a traction can be too high by a few per cent of the peak. PBEsol and r²SCAN+rVV10 repeated the key energies, and the traction at r²SCAN's peak, as single points on its structures, strained to their own lattices, but for r²SCAN+rVV10, which is on r²SCAN's. HSE06 repeated the relaxed work on the unstrained structures and 12 k-points, with r²SCAN's change to the finer mesh added. The other functionals had the starting moments of r²SCAN's magnetic states, and tried no others. Bader's charges are from critic2. Neighbours are listed out to 3.06 Å, or to 1.22 times the nearest one's distance if that is more, and gaps are those on the k-mesh. There is no spin–orbit coupling, zero-point motion or temperature.", "known_errors": "On the cases calculated so far, the main method missed its check against published measurements, most of them taken from abstracts or at second hand: Griffith's toughness was off by 31% (0.18 MPa√m) at the median of 37 measured planes of brittle crystals, and too low in 25, and the order was right in 92% of the pairs whose measurements differ by over 30%. The plane of lowest toughness was one that is seen to cleave most readily in 36 of 47 crystals. In a sample of planes, a finer k-mesh or a thicker slab moved the work by under 1%, but by 3% where a face reconstructs deeply. Single points in a second code, our DFT code, on the same structures gave most works within 2%, and all within about 4%. With dispersion a slab still attracts its images: twice the vacuum raised such functionals' works by up to 0.013 J/m², which is 3% of a layered crystal's. A harder search of the wider cells was then added wherever a wider form competes, except in metallic elements, but such a plane may have a still lower one. The traction is that of the cut of the lowest rigid work, and on the learned potential another cut's peak is over 10% lower in 4% of planes.", "rigid_work_of_separation_J_per_m2": {"r2SCAN": 1.473, "PBEsol": 1.347, "r2SCAN+rVV10": 1.677}, "relaxed_work_of_separation_J_per_m2": {"r2SCAN": 1.297, "PBEsol": 1.162, "r2SCAN+rVV10": 1.495, "HSE06": 1.137}, "relaxed_work_of_separation_in_a_wider_cell_J_per_m2": {"r2SCAN": 1.182, "PBEsol": 1.039, "r2SCAN+rVV10": 1.394, "HSE06": 1.0}, "agreement_on_the_lowest_work": "The methods span 0.394 J/m², or 34% of their mean size.", "peak_traction_GPa": {"r2SCAN": 10.0, "PBEsol": 9.33, "r2SCAN+rVV10": 10.9}, "agreement_on_the_traction": "The methods span 1.57 GPa, or 16% of their mean size.", "opening_at_the_peak_r2SCAN_ang": 0.52, "Griffith_toughness_r2SCAN_MPa_sqrt_m": [0.342, 0.348], "stiffness_along_the_normal_r2SCAN_GPa": 121, "cut": {"bonds_broken_in_the_cell": "4 Sr–F of 2.51 Å, 4 F–F of 2.89 Å", "outermost_atoms": "1 Sr + 2 F on both faces", "gap_between_its_atomic_planes_ang": 2.05, "bonds_broken_per_nm2": 33.8, "rigid_work_per_broken_bond_r2SCAN_eV": 0.27}, "perfect_crystal_r2SCAN": {"space_group": "Fm-3m (225)", "conventional_cell_to_which_the_indices_refer": {"a_ang": 5.789}, "gap_eV": 7.6, "atoms": [{"element": "Sr", "neighbours_ang": "8 F at 2.507", "bader_charge_e": 1.72}, {"element": "F", "neighbours_ang": "4 Sr at 2.507, 6 F at 2.894", "bader_charge_e": -0.86}]}, "rigid_opening_r2SCAN": {"columns": ["opening_ang", "energy_J_per_m2", "traction_GPa", "gap_eV"], "rows": ["0 | 0.0 | 0.0 | 7.6", "0.15 | 0.049 | 5.91 | 7.49", "0.3 | 0.161 | 8.82 | 7.34", "0.45 | 0.304 | 9.95 | 7.2", "0.52 | 0.374 | 10.0 | 7.13", "0.6 | 0.454 | 9.92 | 7.05", "0.8 | 0.644 | 9.02 | 6.84", "1.05 | 0.848 | 7.36 | 6.59", "1.4 | 1.065 | 5.07 | 6.26", "1.9 | 1.255 | 2.78 | 5.89", "2.6 | 1.384 | 1.09 | 5.62", "3.6 | 1.448 | 0.3 | 5.54", "apart | 1.473 | – | 5.82"]}, "starts_on_the_coarser_mesh_r2SCAN": [{"start": "the rigid cut", "work_J_per_m2": 1.3, "ended": "as the one given"}, {"start": "a shake of the best", "work_J_per_m2": 1.3}, {"start": "the potential's lowest", "cells": 2, "cut": "another, which is stepped", "work_J_per_m2": 1.18, "ended": "as the one given"}, {"start": "a shake of the best", "cells": 2, "cut": "another, which is stepped", "work_J_per_m2": 1.18}], "relaxed_slab_r2SCAN": {"slab_gap_eV": 6.36, "ionisation_energy_of_the_highest_filled_level_which_may_be_a_surface_state_eV": 6.83, "outermost_atoms_of_either_face": [{"element": "F", "depth_ang": 0.0, "moved_outwards_ang": -0.01, "moved_sideways_ang": 0.08, "neighbours_ang": "2 Sr at 2.463, 1 Sr at 2.484, 1 F at 2.728, 2 F at 2.896", "bader_charge_e": -0.86}, {"element": "Sr", "depth_ang": 0.13, "moved_outwards_ang": -0.14, "moved_sideways_ang": 0.0, "neighbours_ang": "2 F at 2.403, 4 F at 2.463", "bader_charge_e": 1.72}, {"element": "Sr", "depth_ang": 1.96, "moved_outwards_ang": 0.08, "moved_sideways_ang": 0.0, "neighbours_ang": "2 F at 2.484, 4 F at 2.508, 2 F at 2.555", "bader_charge_e": 1.72}, {"element": "F", "depth_ang": 2.05, "moved_outwards_ang": -0.01, "moved_sideways_ang": 0.0, "neighbours_ang": "1 Sr at 2.403, 3 Sr at 2.509, 2 F at 2.875, 4 F at 2.895", "bader_charge_e": -0.85}], "structure": {"cell_ang": [[4.093, 0.0, 0.0], [0.0, 5.789, 0.0], [0.0, 0.0, 26.8]], "atoms_ang": ["Sr 4.093 5.789 6.390", "F 2.047 1.364 6.261", "F -2.047 -7.153 6.261", "Sr 6.140 8.683 8.219", "F 4.093 4.341 8.309", "F 0.000 -4.341 8.309", "Sr 8.186 11.577 10.361", "F 6.140 7.241 10.328", "F 2.047 -1.452 10.328", "Sr 10.233 14.472 12.390", "F 8.186 10.130 12.390", "F 4.093 1.447 12.390", "Sr 12.280 17.366 14.436", "F 10.233 13.024 14.436", "F 6.140 4.341 14.436", "Sr 14.326 20.260 16.465", "F 12.280 15.924 16.498", "F 8.186 7.231 16.498", "Sr 16.373 23.155 18.607", "F 14.326 18.813 18.517", "F 10.233 10.131 18.517", "Sr 18.419 26.049 20.436", "F 16.373 21.625 20.565", "F 12.280 13.107 20.565"]}}, "slab_in_the_wider_cell_r2SCAN": {"cell": "4.09 × 11.58 Å", "sort": "a stepped cut, which shares the atoms otherwise between the sides", "slab_gap_eV": 6.73, "ionisation_energy_of_the_highest_filled_level_which_may_be_a_surface_state_eV": 7.21, "outermost_atoms_of_either_face": [{"element": "F", "depth_ang": 0.0, "neighbours_ang": "2 Sr at 2.492, 1 Sr at 2.518, 1 F at 2.832, 2 F at 2.899", "bader_charge_e": -0.87}, {"element": "Sr", "depth_ang": 0.14, "neighbours_ang": "2 F at 2.378, 4 F at 2.492", "bader_charge_e": 1.72}, {"element": "F", "depth_ang": 2.02, "neighbours_ang": "2 Sr at 2.438, 1 Sr at 2.505, 1 F at 2.803, 2 F at 2.887", "bader_charge_e": -0.86}, {"element": "Sr", "depth_ang": 2.04, "neighbours_ang": "2 F at 2.438, 2 F at 2.474, 3 F at 2.522", "bader_charge_e": 1.72}, {"element": "F", "depth_ang": 2.05, "neighbours_ang": "1 Sr at 2.378, 1 Sr at 2.487, 2 Sr at 2.525, 1 F at 2.803, 1 F at 2.815, 2 F at 2.861, 2 F at 2.899", "bader_charge_e": -0.85}], "structure": {"cell_ang": [[4.093, 0.0, 0.0], [0.0, 11.577, 0.0], [0.0, 0.0, 28.9]], "atoms_ang": ["Sr -4.093 5.788 6.424", "F -4.093 4.381 8.341", "F 2.047 -7.205 6.288", "Sr -6.140 14.479 8.332", "F -2.046 7.204 6.288", "F 0.000 1.578 8.307", "Sr -6.140 8.674 8.332", "F -6.140 7.235 10.341", "F 0.000 -4.382 8.341", "Sr -8.186 17.366 10.392", "F -4.093 9.999 8.307", "F -2.046 4.342 10.341", "Sr -8.186 11.577 10.252", "F -8.186 10.130 12.390", "F -2.046 -1.451 10.339", "Sr -10.233 20.260 12.390", "F -6.140 13.027 10.339", "F -4.093 7.235 12.390", "Sr -10.233 14.471 12.390", "F -10.233 13.024 14.436", "F -4.093 1.447 12.390", "Sr -12.279 23.154 14.436", "F -8.186 15.918 12.390", "F -6.140 10.130 14.436", "Sr -12.279 17.366 14.436", "F -12.279 15.918 16.483", "F -6.140 4.341 14.436", "Sr -14.326 26.049 16.483", "F -10.233 18.813 14.436", "F -8.186 13.024 16.483", "Sr -14.326 20.260 16.483", "F -14.326 18.816 18.534", "F -8.186 7.235 16.483", "Sr -16.373 28.943 18.620", "F -12.279 21.707 16.483", "F -10.233 15.915 18.534", "Sr -16.373 23.154 18.481", "F -16.373 21.747 20.531", "F -10.233 10.131 18.532", "Sr -18.419 31.845 20.540", "F -14.326 24.601 18.532", "F -12.279 18.944 20.566", "Sr -18.419 26.040 20.540", "F -18.419 24.570 22.584", "F -12.279 12.984 20.531", "Sr -20.466 34.731 22.448", "F -16.373 27.365 20.566", "F -14.326 21.738 22.584"]}}, "run_times": ["r²SCAN relaxation of the crystal, in VASP (3 atoms): 103 s on 16 vCPUs (AMD EPYC).", "a search of cuts and their faces on the learned potential PET-MAD (24 atoms): 127 s on 16 vCPUs (AMD EPYC).", "r²SCAN relaxation of a slab, in VASP (24 atoms): 680 s on 16 vCPUs (AMD EPYC).", "r²SCAN relaxation of a slab, from a shake, in VASP (24 atoms): 4,406 s on 16 vCPUs (AMD EPYC).", "r²SCAN single point of the closed cell, in VASP, 2 runs (24 atoms): 88 to 158 s each on 16 vCPUs (AMD EPYC).", "r²SCAN single point of a slab, in VASP, 3 runs (24 atoms): 231 to 774 s each on 16 vCPUs (Intel Xeon).", "r²SCAN single point of a partly opened cut, in VASP, 11 runs (24 atoms): 156 to 319 s each on 16 vCPUs (AMD EPYC, Intel Xeon).", "PBEsol relaxation of the crystal, in VASP (3 atoms): 14 s on 16 vCPUs (AMD EPYC).", "PBEsol single point of the closed cell, in VASP (24 atoms): 115 s on 16 vCPUs (AMD EPYC).", "PBEsol single point of a slab, in VASP, 2 runs (24 atoms): 177 to 227 s each on 16 vCPUs (AMD EPYC, Intel Xeon).", "PBEsol single point of a partly opened cut, in VASP (24 atoms): 124 s on 16 vCPUs (AMD EPYC).", "r²SCAN+rVV10 single point of the closed cell, in VASP (24 atoms): 130 s on 16 vCPUs (Intel Xeon).", "r²SCAN+rVV10 single point of a slab, in VASP, 2 runs (24 atoms): 293 to 338 s each on 16 vCPUs (AMD EPYC, Intel Xeon).", "r²SCAN+rVV10 single point of a partly opened cut, in VASP (24 atoms): 278 s on 16 vCPUs (Intel Xeon).", "HSE06 single point of the closed cell, in VASP (24 atoms): 1,967 s on 32 vCPUs (AMD EPYC).", "HSE06 single point of a slab, in VASP, 3 runs (24 to 48 atoms): 1,565 to 4,583 s each on 32 vCPUs (AMD EPYC, Intel Xeon).", "a search of faces in a wider cell on the learned potential PET-MAD, 8 runs (48 to 96 atoms): 1,040 to 7,647 s each on 16 vCPUs (AMD EPYC, Intel Xeon).", "r²SCAN relaxation of a slab, in VASP, 2 runs (48 atoms): 590 to 718 s each on 32 vCPUs (AMD EPYC).", "r²SCAN relaxation of a slab, from a shake, in VASP (48 atoms): 1,457 s on 32 vCPUs (AMD EPYC).", "r²SCAN single point of a slab, in VASP, 4 runs (48 atoms): 496 to 887 s each on 32 vCPUs (AMD EPYC, Intel Xeon).", "PBEsol single point of a slab, in VASP, 2 runs (48 atoms): 751 to 768 s each on 32 vCPUs (AMD EPYC).", "r²SCAN+rVV10 single point of a slab, in VASP, 2 runs (48 atoms): 700 to 812 s each on 32 vCPUs (AMD EPYC).", "r²SCAN phonons and stiffness of the unstrained crystal, in VASP (24 atoms): 442 s on 32 vCPUs (AMD EPYC)."]}